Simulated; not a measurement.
{"formula": "Au2O(TeO3)2", "space_group": "Pba2", "property": "orbital make-up of the electronic states", "method": {"name": "r²SCAN+rVV10, with Löwdin's projections of the states", "program": "our DFT code", "known_error": "In our tests on 61 crystals, our DFT code and VASP agreed within 0.05 eV on a centre and 1 point on a share nine times in ten, but another choice of orbitals often changes a share by 10 to 60% of itself, and typically moves a centre by 0.1 eV, or by 0.3 for an early metal's d and 0.7 for a metal's p."}, "notes": ["Our DFT code projects the states on free atoms' orbitals, made orthogonal by Löwdin's method, and our own script averages over energy, so counts and shares are approximate.", "A shell's centre is the mean energy of the middle 80% of its filled states, over all its element's atoms, and its marks are the means around their 10% and 90% points. Its count includes its share of the bonds, so a formally empty shell has one too.", "What a shell has below the lowest energy that is counted, as in the 2s bands of N, O and F, is left out, so its count can be short.", "Energies are from the valence-band top, and states are counted down to −12 eV, or −17 for Te 5s. A shell may have gaps between its marks, so its centre is a mean and needn't be a level. Weight in a distant band can pull a mark far out, and the centre too.", "The shares of the highest filled and the lowest empty state are means over any states that are degenerate with them. Those within 0.3 eV can differ, since a flatter band nearby can outweigh that state.", "The rest of the states lies in shells that aren't named, such as most elements' outer s, or in no orbital, as between the atoms. Most metals' empty p shells aren't projected on, so their neighbours' counts and shares take in part of that weight.", "These states are calculated without spin–orbit coupling, which would split Au 5d and Te 5p.", "The remaining notes are on the crystal's structure and ground state.", "In our tests on compounds of Rh, Ir, Pd, Pt or Au with oxygen or a halogen, the gap in r²SCAN+rVV10 was typically 30 to 50% narrower than HSE06's, which may itself be too wide."], "structure": {"cell": {"a": 6.848, "b": 11.926, "c": 3.97}, "sites": [["Au", "4c", 0.1883, 0.0665, 0], ["Te", "4c", 0.1251, 0.3266, 0.3091], ["O", "2a", 0, 0, 0.681], ["O", "4c", 0.0356, 0.2099, 0.0133], ["O", "4c", 0.1375, 0.6279, 0.3749], ["O", "4c", 0.1616, 0.4253, 0.9423]], "relaxed_in": "r²SCAN+rVV10", "starting_structure": "a guess, made by putting other elements into another crystal's structure, and relaxing or resizing it with learned potentials"}, "values": {"filled_shells": {"Au 5d": {"electrons_per_atom": 8.8, "centre_eV": -3.78, "lower_mark_eV": -6.5, "upper_mark_eV": -1.1}, "Te 5s": {"electrons_per_atom": 1.4, "centre_eV": -8.66, "lower_mark_eV": -10.7, "upper_mark_eV": -1.7}, "Te 5p": {"electrons_per_atom": 1.9, "centre_eV": -4.68, "lower_mark_eV": -6.9, "upper_mark_eV": -1.4}, "O 2p": {"electrons_per_atom": 4.9, "centre_eV": -3.34, "lower_mark_eV": -6.9, "upper_mark_eV": -0.8}}, "shares_within_0.3_eV_of_the_valence_band_top_percent": {"O 2p": 73, "Au 5d": 22, "Te 5s": 2, "Te 5p": 2, "the rest": 2}, "shares_within_0.3_eV_of_the_conduction_band_bottom_percent": {"O 2p": 41, "Au 5d": 39, "Te 5p": 8, "Te 5s": 1, "the rest": 11}, "shares_of_the_highest_filled_state_percent": {"O 2p": 68, "Au 5d": 23, "Te 5s": 5, "Te 5p": 2, "the rest": 2}, "shares_of_the_lowest_empty_state_percent": {"Au 5d": 39, "O 2p": 39, "Te 5p": 8, "Te 5s": 1, "the rest": 12}}, "ground_state": {"method": "r²SCAN+rVV10", "program": "our DFT code", "energy_above_hull_meV_per_atom": 117, "magnetic_order": "none"}, "run_times": {"this_property": ["Our DFT code, r²SCAN+rVV10 single point with density of states (22 atoms, 84 k-points, 560-point k-mesh for the density of states): 91 s on 16 vCPUs (AMD EPYC)."]}}